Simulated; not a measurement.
{"formula": "NbMn3B2", "space_group": "P6/mmm", "property": "orbital make-up of the electronic states", "method": {"name": "r²SCAN, with Löwdin's projections of the states", "program": "our DFT code", "known_error": "In our tests on 61 crystals, our DFT code and VASP agreed within 0.05 eV on a centre and 1 point on a share nine times in ten, but another choice of orbitals often changes a share by 10 to 60% of itself, and typically moves a centre by 0.1 eV, or by 0.3 for an early metal's d and 0.7 for a metal's p."}, "notes": ["Our DFT code projects the states on free atoms' orbitals, made orthogonal by Löwdin's method, and our own script averages over energy, so counts and shares are approximate.", "A shell's centre is the mean energy of the middle 80% of its filled states, over all its element's atoms, and its marks are the means around their 10% and 90% points. Its count includes its share of the bonds, so a formally empty shell has one too.", "Energies are from the Fermi level, and states are counted down to −12 eV, or −17 for Nb 4d and B 2p. A shell may have gaps between its marks, so its centre is a mean and needn't be a level. Weight in a distant band can pull a mark far out, and the centre too.", "Densities of states are of both spins, and are converged to about 5%, except beside narrow peaks and in dips. Those at the Fermi level are averaged over about 0.1 eV, so beside a steep edge they take in its tail.", "The rest of the states lies in shells that aren't named, such as most elements' outer s, or in no orbital, as between the atoms. Most metals' empty p shells aren't projected on, so their neighbours' counts and shares take in part of that weight.", "The remaining notes are on the crystal's structure and ground state.", "r²SCAN can give a metal moments that are too large, or that the real one lacks, and can choose the wrong order."], "caution": "The crystal's structure or ground state is in some doubt; see the notes after the results.", "structure": {"cell": {"a": 4.918, "c": 3.078}, "sites": [["Nb", "1a", 0, 0, 0], ["Mn", "3g", 0.5, 0, 0.5], ["B", "2c", "1/3", "2/3", 0]], "relaxed_in": "r²SCAN", "starting_structure": "a guess, made by putting other elements into a known structure and scaling its cell"}, "values": {"filled_shells": {"Nb 4d": {"electrons_per_atom": 4.1, "centre_eV": -2.51, "lower_mark_eV": -5.7, "upper_mark_eV": -0.6}, "Mn 3d": {"electrons_per_atom": 5.8, "centre_eV": -2.53, "lower_mark_eV": -5.2, "upper_mark_eV": -0.8}, "B 2p": {"electrons_per_atom": 2.7, "centre_eV": -3.96, "lower_mark_eV": -6.5, "upper_mark_eV": -1.8}}, "states_at_the_fermi_level_per_eV_per_atom": 0.52, "mean_states_per_eV_per_atom_in_ranges_from_the_fermi_level": {"−1.5 to 0 eV": 0.74, "−0.3 to 0 eV": 0.41, "0 to 0.3 eV": 0.54, "0 to 1.5 eV": 0.73}, "shares_at_the_fermi_level_percent": {"Mn 3d": 64, "Nb 4d": 24, "B 2p": 7, "the rest": 5}, "states_at_the_fermi_level_per_eV_per_atom_of_its_element": {"Nb 4d": 0.75, "Mn 3d": 0.66, "B 2p": 0.11}}, "ground_state": {"method": "r²SCAN", "program": "our DFT code", "energy_above_hull_meV_per_atom": 217, "magnetic_order": "ferromagnetic", "kind_of_order_is_decided_in_this_method": false}, "notes_on_the_results": {"notes": ["Within 1.5 eV of the Fermi level the density of states, per eV and atom and averaged over about 0.1 eV, is highest (1.20) at −0.95 eV. Within 1.5 eV of the Fermi level it is lowest (0.38) at +0.35 eV.", "The remaining notes are on the crystal's structure and ground state.", "The magnetic order is undecided, since the lowest states are too close to rank with confidence."]}, "run_times": {"this_property": ["Our DFT code, r²SCAN single point with density of states (6 atoms, 768 k-points, 5,376-point k-mesh for the density of states, spin-polarised): 15 s on 16 vCPUs (AMD EPYC)."]}}